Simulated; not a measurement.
{"property": "how strain changes a point defect's energies", "host": "zircon-type HfSiO4", "formula": "HfSiO4", "defect": "Ge on a site of Hf", "symbol": "Ge_Hf", "method": "Plane-wave PAW DFT, in a supercell of 180 sites with one k-point away from Γ, Gaussian smearing of 0.01 eV and no symmetry, at 0 K and without vibrations, dispersion or spin–orbit coupling. Each charge starts from its own lowest site, structure and spin, which a search of many sites, rebonded shapes and random moves had found in r²SCAN and HSE06, without strain. HSE06 relaxed the atoms to 0.005 eV/Å without strain, and to 0.01 at each strain of the series. DD-r²SCAN, r²SCAN and HSEsol each moved the atoms again, without strain. Each method has its own lattice and elastic constants, and its cutoff's middle is 510 eV in HSE06, 570 eV in DD-r²SCAN, 570 eV in r²SCAN and 570 eV in HSEsol. DD-r²SCAN is a dielectric-dependent global hybrid on r²SCAN, whose 26.9% of exact exchange is the inverse of r²SCAN's optical permittivity. Each relaxed cell was searched for lower electronic states, with an open shell's net spin held. A strained one starts from the unstrained structure and magnetic order, so another form may come lower under strain. Dipoles come from the stress less the perfect supercell's, averaged over the defect's own symmetry. Charged formation energies have Kumagai and Oba's correction, with r²SCAN's static permittivity and its slope in the strain. Their dipoles take the band edge's own slope, in place of the program's estimated offset.", "known_error": "Against measurements, and as a share of their mean size, HSE06 missed the volumes of 12 dopants in Si, Ge, GaAs and diamond by 20% on average, the pressure shifts of 16 levels in Si, Ge, GaAs and InP by 19%, and the traceless dipoles of 6 defects in Si and diamond by 26%, with every clear sign right. Most of those levels' shifts are largely the band's own. No other host was checked, and so no oxide or nitride.", "definitions": "Strain and stress are positive in tension. The conventional cell's a lies along x and its b in the plane of x and y, and tensors are listed as xx, yy, zz, yz, xz and xy. The elastic dipole is minus the formation energy's slope in the strain, with the atoms' chemical potentials fixed. The relaxation volume is that energy's slope in the pressure, where 1 Å³ is 6.24 meV/GPa. It's the crystal's change of volume at a fixed number of sites. An atom's listed neighbours are only its nearest, and may leave out bonds that are over about a tenth longer. A charged defect's values depend on where its electrons go, and have the Fermi level tied to the valence band's top unless they name the conduction band. Where a strain splits either edge, dipoles and slopes take its mean, while the series takes the highest valence state and the lowest conduction one. Under biaxial strain the crystal is a film on the named plane with a free face, and under uniaxial stress a bar along the named direction with free sides, both by linear elasticity. Slopes are for the printed orientation under each equivalent plane or direction. The series takes at each sign the one that lowers the energy most, as if the defect could turn. Each charge is oriented and turned by itself, so the difference of two charges' printed slopes needn't be a level's. The values hold only for the printed form and its copies under the host's symmetry. Any form on an unlike site or along an unlike bond wasn't strained, though it can lie close in energy and have slopes of the other sign.", "notes": ["All the methods share a supercell and k-point that needn't have the host's symmetry. Where an unpaired electron has nearly equal orbitals to choose from, that can pick one or turn the dipole.", "r²SCAN has no value for the charge +1, since its spin was shared out differently."], "host_crystal": {"space_group": "I4_1/amd", "a_b_c_Å": {"HSE06": [6.591, 6.591, 5.958], "DD-r²SCAN": [6.552, 6.552, 5.937], "r²SCAN": [6.581, 6.581, 5.971], "HSEsol": [6.547, 6.547, 5.927]}, "volume_per_atom_Å3": {"HSE06": 10.78, "DD-r²SCAN": 10.62, "r²SCAN": 10.78, "HSEsol": 10.58}, "bulk_modulus_GPa": {"HSE06": 231, "DD-r²SCAN": 248, "r²SCAN": 235, "HSEsol": 244}, "elastic_constants_in_HSE06_GPa": {"C11": 438, "C12": 66, "C13": 155, "C33": 507, "C44": 116, "C66": 53}, "band_gap_eV": {"HSE06": 7.24, "DD-r²SCAN": 8.67, "r²SCAN": 5.99, "HSEsol": 7.25}, "gap_under_pressure_meV_per_GPa": {"HSE06": 24.6, "DD-r²SCAN": 24.3, "r²SCAN": 24.8, "HSEsol": 22.5}, "dipole_to_add_per_unit_charge_for_the_conduction_band_in_HSE06_eV": [5.8, 5.8, 5.3, 0.0, 0.0, 0.0]}, "states": [{"charge": 1, "net_spin_μB": 1, "structure_in_HSE06": {"point_group_within_0.04_Å": "1", "in_words": "One Ge has 6 O at 1.89 to 2.01 Å, and lies 0.39 Å from a site of Hf, which in the perfect crystal has 8 neighbours at a mean 2.19 Å. The host's other largest moves are O by 0.32 Å. The largest moments, in μB, are 0.68 on O.", "nearest_atoms_Å": ["Ge 0.00 0.00 0.00", "O -1.89 0.01 0.04", "O 1.94 0.01 -0.02", "O 0.04 -1.17 1.56", "O 0.03 1.19 1.56", "O 0.06 1.85 -0.79", "O 0.04 -1.86 -0.76", "O 1.35 -0.11 -2.57"]}, "Bader_charges_and_volumes_in_HSE06": "Ge +2.61 e and 6.6 Å³; the perfect host's Hf +2.85 e and 9.4 Å³; the perfect host's O -1.54 e and 13.1 Å³; the perfect host's Si +3.30 e and 2.8 Å³", "elastic_dipole_eV": {"HSE06": [-12.2, -16.2, 2.1, -0.3, 0.2, 0.5], "DD-r²SCAN": [-12.5, -19.0, 1.7, -0.4, 0.2, 0.4], "HSEsol": [-13.5, -17.2, 1.4, -0.3, 0.1, 0.6]}, "relaxation_volume_Å3": {"HSE06": -7.4, "DD-r²SCAN": -7.6, "HSEsol": -7.6}, "relaxation_volume_with_the_Fermi_level_at_the_conduction_band_Å3": {"HSE06": -3.4, "DD-r²SCAN": -3.7, "HSEsol": -4.0}, "slopes_of_the_formation_energy": {"meV_per_%_of_biaxial_strain": {"(0 0 1)": {"HSE06": 297, "DD-r²SCAN": 325, "HSEsol": 315}}, "meV_per_%_of_strain_under_uniaxial_stress": {"[1 0 0]": {"HSE06": 120, "DD-r²SCAN": 120, "HSEsol": 129}, "[0 1 0]": {"HSE06": 163, "DD-r²SCAN": 188, "HSEsol": 169}}}}, {"charge": 0, "net_spin_μB": 0, "structure_in_HSE06": {"point_group_within_0.1_Å": "mm2", "in_words": "One Ge has 6 O at 1.91 to 2.01 Å, and lies 0.32 Å from a site of Hf, which in the perfect crystal has 8 neighbours at a mean 2.19 Å.", "nearest_atoms_Å": ["Ge 0.00 0.00 0.00", "O 1.91 0.00 0.10", "O -1.91 0.00 0.10", "O 0.00 1.89 -0.68", "O 0.00 -1.89 -0.68", "O 0.00 -1.19 1.63", "O 0.00 1.19 1.63"]}, "Bader_charges_and_volumes_in_HSE06": "Ge +2.61 e and 6.6 Å³", "elastic_dipole_eV": {"HSE06": [-14.1, -17.3, -0.5, 0.0, 0.0, 0.0], "DD-r²SCAN": [-15.7, -19.8, -1.0, 0.0, 0.0, 0.0], "r²SCAN": [-13.7, -17.0, -0.6, 0.0, 0.0, 0.0], "HSEsol": [-14.8, -18.5, -1.2, 0.0, 0.0, 0.0]}, "relaxation_volume_Å3": {"HSE06": -8.6, "DD-r²SCAN": -9.0, "r²SCAN": -8.2, "HSEsol": -8.6}, "slopes_of_the_formation_energy": {"meV_per_%_of_biaxial_strain": {"(0 0 1)": {"HSE06": 311, "DD-r²SCAN": 348, "r²SCAN": 304, "HSEsol": 325}}, "meV_per_%_of_strain_under_uniaxial_stress": {"[1 0 0]": {"HSE06": 131, "DD-r²SCAN": 143, "r²SCAN": 127, "HSEsol": 134}, "[0 1 0]": {"HSE06": 164, "DD-r²SCAN": 187, "r²SCAN": 161, "HSEsol": 173}}}}, {"charge": -2, "net_spin_μB": 0, "structure_in_HSE06": {"point_group_within_0.1_Å": "-42m", "in_words": "One Ge has 4 O at 2.24 Å and 4 O at 2.45 Å, and lies on a site of Hf, which in the perfect crystal has 8 neighbours at a mean 2.19 Å.", "nearest_atoms_Å": ["Ge 0.00 0.00 0.00", "O 2.21 0.00 0.37", "O -2.21 0.00 0.37", "O 0.00 -2.21 -0.37", "O 0.00 2.21 -0.37", "O 0.00 -1.30 2.08", "O 1.30 0.00 -2.08", "O 0.00 1.30 2.08", "O -1.30 0.00 -2.08"]}, "Bader_charges_and_volumes_in_HSE06": "Ge +1.53 e and 11.7 Å³", "elastic_dipole_eV": {"HSE06": [16.1, 16.1, 19.6, 0.0, 0.0, 0.0], "DD-r²SCAN": [16.5, 16.5, 20.1, 0.0, 0.0, 0.0], "r²SCAN": [15.9, 15.9, 19.3, 0.0, 0.0, 0.0], "HSEsol": [16.0, 16.0, 19.0, 0.0, 0.0, 0.0]}, "relaxation_volume_Å3": {"HSE06": 11.7, "DD-r²SCAN": 11.2, "r²SCAN": 11.4, "HSEsol": 10.9}, "relaxation_volume_with_the_Fermi_level_at_the_conduction_band_Å3": {"HSE06": 3.8, "DD-r²SCAN": 3.4, "r²SCAN": 3.4, "HSEsol": 3.7}, "slopes_of_the_formation_energy": {"meV_per_%_of_biaxial_strain": {"(0 0 1)": {"HSE06": -202, "DD-r²SCAN": -208, "r²SCAN": -197, "HSEsol": -203}}, "meV_per_%_of_strain_under_uniaxial_stress": {"[1 0 0], [0 1 0]": {"HSE06": -96, "DD-r²SCAN": -99, "r²SCAN": -94, "HSEsol": -96}}}}], "levels": [{"transition": "(+1/0)", "above_the_valence_band_eV": {"HSE06": 0.52, "DD-r²SCAN": 1.26, "HSEsol": 0.46}, "growth_of_its_distance_from_the_valence_band_meV_per_GPa": {"HSE06": -8, "DD-r²SCAN": -9, "HSEsol": -7}, "growth_of_its_distance_from_the_conduction_band_meV_per_GPa": {"HSE06": 32, "DD-r²SCAN": 33, "HSEsol": 29}}, {"transition": "(0/-2)", "above_the_valence_band_eV": {"HSE06": 3.93, "DD-r²SCAN": 4.97, "r²SCAN": 3.19, "HSEsol": 4.13}, "growth_of_its_distance_from_the_valence_band_meV_per_GPa": {"HSE06": 63, "DD-r²SCAN": 63, "r²SCAN": 61, "HSEsol": 61}, "growth_of_its_distance_from_the_conduction_band_meV_per_GPa": {"HSE06": -39, "DD-r²SCAN": -39, "r²SCAN": -36, "HSEsol": -39}}], "agreement_of_the_methods": "Each of the defect's volumes and slopes has 3 to 4 methods. Of the 17 that aren't close to zero, they agree on every sign, and their range is a median 9% of the largest size. They agree on the order of the charges' volumes.", "series_in_HSE06": {"hydrostatic_pressure": {"volume_change_%": [-1.5, 0.0, 1.5], "pressure_GPa": [3.61, 0.0, -3.33], "band_gap_eV": [7.323, 7.238, 7.152], "charge_+1": {"change_in_formation_energy_meV": [-167, 0, 149], "the_same_at_the_conduction_band_meV": [-82, 0, 63], "mean_distance_from_Ge_to_its_6_nearest_O_Å": [1.95, 1.96, 1.971]}, "charge_0": {"change_in_formation_energy_meV": [-196, 0, 176], "mean_distance_from_Ge_to_its_6_nearest_O_Å": [1.967, 1.976, 1.985]}, "charge_-2": {"change_in_formation_energy_meV": [249, 0, -259], "mean_distance_from_Ge_to_its_8_nearest_O_Å": [2.329, 2.345, 2.362]}, "(+1/0)_above_the_valence_band_eV": [0.492, 0.52, 0.547], "(0/-2)_above_the_valence_band_eV": [4.15, 3.928, 3.71]}, "biaxial_strain_on_(0 0 1)": {"strain_%": [-2.0, -1.0, 0.0, 1.0, 2.0], "stress_GPa": [-9.11, -4.33, 0.0, 3.88, 7.31], "volume_change_per_unit_strain": 1.39, "band_gap_eV": [7.374, 7.32, 7.238, 7.15, 7.062], "rise_of_the_valence_top_beyond_its_mean_slope_meV": [-2, 1, 0, 5, 11], "charge_+1": {"change_in_formation_energy_meV": [-659, -310, 0, 283, 531], "the_same_at_the_conduction_band_meV": [-523, -228, 0, 194, 354], "mean_distance_from_Ge_to_its_6_nearest_O_Å": [1.932, 1.946, 1.96, 1.976, 1.999]}, "charge_0": {"change_in_formation_energy_meV": [-690, -328, 0, 292, 546], "mean_distance_from_Ge_to_its_6_nearest_O_Å": [1.946, 1.96, 1.976, 1.993, 2.013]}, "charge_-2": {"change_in_formation_energy_meV": [388, 195, 0, -213, -436], "mean_distance_from_Ge_to_its_8_nearest_O_Å": [2.323, 2.334, 2.345, 2.357, 2.369]}, "(+1/0)_above_the_valence_band_eV": [0.489, 0.502, 0.52, 0.53, 0.535], "(0/-2)_above_the_valence_band_eV": [4.467, 4.189, 3.928, 3.675, 3.437]}, "uniaxial_stress_along_[1 0 0]_unless_another_is_named": {"strain_%": [-1.0, 0.0, 1.0], "stress_GPa": [-4.05, 0.0, 3.74], "volume_change_per_unit_strain": 0.66, "band_gap_eV": [7.277, 7.238, 7.197], "charge_+1": {"direction": ["[0 1 0]", null, "[1 0 0]"], "change_in_formation_energy_meV": [-173, 0, 113], "the_same_at_the_conduction_band_meV": [-134, 0, 71], "mean_distance_from_Ge_to_its_6_nearest_O_Å": [1.95, 1.96, 1.964]}, "charge_0": {"direction": ["[0 1 0]", null, "[1 0 0]"], "change_in_formation_energy_meV": [-175, 0, 126], "mean_distance_from_Ge_to_its_6_nearest_O_Å": [1.965, 1.976, 1.981]}, "charge_-2": {"change_in_formation_energy_meV": [92, 0, -103], "mean_distance_from_Ge_to_its_8_nearest_O_Å": [2.34, 2.345, 2.351]}, "(+1/0)_above_the_valence_band_eV": [0.518, 0.52, 0.533], "(0/-2)_above_the_valence_band_eV": [4.061, 3.928, 3.814]}}, "run_times": ["HSE06 relaxation and search for lower states of the perfect supercell, in the DFT code (180 atoms): 38 s on one H200.", "HSE06 relaxation and search for lower states, in the DFT code, 3 runs (180 atoms): 37 to 49 s each on one H200.", "HSE06 relaxations and searches for lower states under strain of the perfect supercell, in the DFT code, 4 runs (180 atoms): 69 to 143 s each on one H200.", "HSE06 relaxations and searches for lower states under strain, in the DFT code, 3 runs (180 atoms): 256 to 327 s each on one H200.", "DD-r²SCAN relaxation and search for lower states of the perfect supercell, in the DFT code (180 atoms): 55 s on one H200.", "DD-r²SCAN relaxation and search for lower states, in the DFT code, 3 runs (180 atoms): 57 to 79 s each on one H200.", "r²SCAN relaxation and search for lower states of the perfect supercell, in the DFT code (180 atoms): 201 s on 16 vCPUs (AMD EPYC).", "r²SCAN relaxation and search for lower states, in the DFT code, 3 runs (180 atoms): 161 to 377 s each on 16 vCPUs (AMD EPYC, Intel Xeon).", "HSEsol relaxation and search for lower states of the perfect supercell, in the DFT code (180 atoms): 69 s on one H100.", "HSEsol relaxation and search for lower states, in the DFT code, 3 runs (180 atoms): 53 to 63 s each on one H200."]}